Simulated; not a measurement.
{"series": "Paramagnetic As on a site of N, at the charge +1, with S = 1/2", "what_changes": "the host or the site, and with them perhaps the atom that holds the spin", "about": "These values are gathered from the members' own records, and the series may have further members that aren't given here. A pair of members is compared in the methods that have both. The methods disagree on it if two put it in opposite orders, each by more than any stated margin, and it's otherwise too close to tell if one is within that margin. Signs are counted likewise. A percentage is null where the mean size is within the margin. Agreement between methods doesn't show that they're right.", "quantities": [{"quantity": "the isotropic hyperfine coupling of ⁷⁵As, in MHz", "methods_and_checks": ["These are calculated by DFT in VASP, in HSE06, a dielectric-dependent PBE0, r²SCAN and PBEsol, all at HSE06's static structure, with no spin–orbit coupling. Even in the hybrids, a small isotropic part can be off by tens of per cent or more for that reason, as each record's tests on radicals show. Each cell has one k-point. For the same spin density a coupling goes as 1/S. Against measured couplings, HSE06's median error in size was 7% for nuclei other than transition-metal guests' own, which passed our check, and 39% for those, which missed it: d³ and d⁵ ions were too small, and the d⁷ and d⁸ ions of Co, Ni and Cu too large."], "members": [{"member": "As_N(+1) in wurtzite AlN", "note": "In PBEsol this coupling differs between the one k-point and a mesh by 18% of the larger.", "HSE06": -7.57, "DD-PBE0": -20.9, "r²SCAN": -14.1}, {"member": "As_N(+1) in wurtzite GaN", "HSE06": -35.5, "DD-PBE0": -41.2, "r²SCAN": -3.67}, {"member": "As_N(+1) in β-Si₃N₄", "note": "on site 1 of N's 2 kinds (3 Si at a mean 1.73 Å in the crystal); never the lowest charge", "HSE06": 146.0, "DD-PBE0": 131.0, "r²SCAN": 138.0}]}, {"quantity": "the net spin in the space that is nearer to the guest than to any other atom, in electrons", "methods_and_checks": ["These are calculated by DFT in VASP, in HSE06, a dielectric-dependent PBE0, r²SCAN and PBEsol, all at HSE06's static structure, with no spin–orbit coupling. Even in the hybrids, a small isotropic part can be off by tens of per cent or more for that reason, as each record's tests on radicals show. Each cell has one k-point. For the same spin density a coupling goes as 1/S. Against measured couplings, HSE06's median error in size was 7% for nuclei other than transition-metal guests' own, which passed our check, and 39% for those, which missed it: d³ and d⁵ ions were too small, and the d⁷ and d⁸ ions of Co, Ni and Cu too large."], "members": [{"member": "As_N(+1) in wurtzite AlN", "HSE06": 0.499, "DD-PBE0": 0.496, "r²SCAN": 0.473, "PBEsol": 0.429}, {"member": "As_N(+1) in wurtzite GaN", "HSE06": 0.397, "DD-PBE0": 0.374, "r²SCAN": 0.322, "PBEsol": 0.272}, {"member": "As_N(+1) in β-Si₃N₄", "note": "on site 1 of N's 2 kinds (3 Si at a mean 1.73 Å in the crystal); never the lowest charge", "HSE06": 0.611, "DD-PBE0": 0.611, "r²SCAN": 0.599, "PBEsol": 0.545}], "agreement": {"margin": 0.02, "all methods": {"on_each_member's_sign": {"agree": 3, "disagree": 0}, "on_each_pair's_order": {"agree": 3, "disagree": 0}}, "DD-PBE0 against HSE06": {"on_each_member's_sign": {"agree": 3, "disagree": 0}, "on_each_pair's_order": {"agree": 3, "disagree": 0}, "mean_difference": -0.00867, "mean_absolute_difference_as_percent_of_the_mean_size": 1.7, "mean_absolute_difference_in_changes_between_members_as_percent_of_their_mean_size": 10.7}, "r²SCAN against HSE06": {"on_each_member's_sign": {"agree": 3, "disagree": 0}, "on_each_pair's_order": {"agree": 3, "disagree": 0}, "mean_difference": -0.0377, "mean_absolute_difference_as_percent_of_the_mean_size": 7.5, "mean_absolute_difference_in_changes_between_members_as_percent_of_their_mean_size": 29.4}, "PBEsol against HSE06": {"on_each_member's_sign": {"agree": 3, "disagree": 0}, "on_each_pair's_order": {"agree": 3, "disagree": 0}, "mean_difference": -0.087, "mean_absolute_difference_as_percent_of_the_mean_size": 17.3, "mean_absolute_difference_in_changes_between_members_as_percent_of_their_mean_size": 27.6}}}]}